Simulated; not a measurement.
{"formula": "PtAl4Ge", "space_group": "P4/mmm", "property": "orbital make-up of the electronic states", "method": {"name": "r²SCAN, with Löwdin's projections of the states", "program": "our DFT code", "known_error": "In our tests on 61 crystals, our DFT code and VASP agreed within 0.05 eV on a centre and 1 point on a share nine times in ten, but another choice of orbitals often changes a share by 10 to 60% of itself, and typically moves a centre by 0.1 eV, or by 0.3 for an early metal's d and 0.7 for a metal's p."}, "notes": ["Our DFT code projects the states on free atoms' orbitals, made orthogonal by Löwdin's method, and our own script averages over energy, so counts and shares are approximate.", "A shell's centre is the mean energy of the middle 80% of its filled states, over all its element's atoms, and its marks are the means around their 10% and 90% points. Its count includes its share of the bonds, so a formally empty shell has one too.", "Energies are from the Fermi level, and states are counted down to −12 eV, or −17 for Al 3p, Ge 4s and Ge 4p. A shell may have gaps between its marks, so its centre is a mean and needn't be a level. Weight in a distant band can pull a mark far out, and the centre too.", "Densities of states are of both spins, and are converged to about 5%, except beside narrow peaks and in dips. Those at the Fermi level are averaged over about 0.1 eV, so beside a steep edge they take in its tail.", "The rest of the states lies in shells that aren't named, such as most elements' outer s, or in no orbital, as between the atoms. Most metals' empty p shells aren't projected on, so their neighbours' counts and shares take in part of that weight.", "These states are calculated without spin–orbit coupling, which would split Pt 5d."], "structure": {"cell": {"a": 4.255, "c": 5.904}, "sites": [["Pt", "1a", 0, 0, 0], ["Al", "4i", 0, 0.5, 0.2324], ["Ge", "1d", 0.5, 0.5, 0.5]], "relaxed_in": "r²SCAN", "starting_structure": "a guess, made by putting other elements into another crystal's structure, and relaxing or resizing it with learned potentials"}, "values": {"filled_shells": {"Pt 5d": {"electrons_per_atom": 9.0, "centre_eV": -5.09, "lower_mark_eV": -6.5, "upper_mark_eV": -3.5}, "Al 3p": {"electrons_per_atom": 2.0, "centre_eV": -4.45, "lower_mark_eV": -9.7, "upper_mark_eV": -0.9}, "Ge 4s": {"electrons_per_atom": 1.3, "centre_eV": -9.54, "lower_mark_eV": -11.7, "upper_mark_eV": -3.9}, "Ge 4p": {"electrons_per_atom": 3.2, "centre_eV": -4.26, "lower_mark_eV": -7.5, "upper_mark_eV": -1.5}}, "states_at_the_fermi_level_per_eV_per_atom": 0.2, "mean_states_per_eV_per_atom_in_ranges_from_the_fermi_level": {"−1.5 to 0 eV": 0.26, "−0.3 to 0 eV": 0.19, "0 to 0.3 eV": 0.21, "0 to 1.5 eV": 0.28}, "shares_at_the_fermi_level_percent": {"Al 3p": 45, "Ge 4p": 18, "Pt 5d": 4, "Ge 4s": 3, "the rest": 30}, "states_at_the_fermi_level_per_eV_per_atom_of_its_element": {"Pt 5d": 0.045, "Al 3p": 0.13, "Ge 4s": 0.038, "Ge 4p": 0.21}}, "ground_state": {"method": "r²SCAN", "program": "our DFT code", "energy_above_hull_meV_per_atom": 0, "magnetic_order": "none"}, "notes_on_the_results": {"notes": ["Within 1.5 eV of the Fermi level the density of states, per eV and atom and averaged over about 0.1 eV, is highest (0.34) at the upper end of that range. Within 1.5 eV of the Fermi level it is lowest (0.16) at −0.05 eV."]}, "run_times": {"this_property": ["Our DFT code, r²SCAN single point with density of states (6 atoms, 384 k-points, 2,816-point k-mesh for the density of states): 21 s on 4 vCPUs (AMD EPYC)."]}}